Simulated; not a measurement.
{"subject": "Diffusion of N as an interstitial along the coincidence interface of Si-terminated NiSi2(111) with N-terminated TiN(111)", "series": ["Interstitials diffusing along the coincidence interface of Si-terminated NiSi2(111) with N-terminated TiN(111), in which the moving element changes", "Diffusion of N as an interstitial along interfaces of NiSi2 (fluorite), in which the liner or cap changes"], "method": "Plane-wave PAW r²SCAN, at a cutoff of 510 eV, with no spin–orbit coupling, zero-point energy, tunnelling or entropy. The periodic cell has 192 sites and one defect, 10.1 Å from its images. Its size is fixed, as are the atoms at its second interface, 16.2 Å away through the NiSi2 and 8.7 Å on the other side. The perfect crystal's cell has 96 sites, and meshes that are about as dense. A learned potential proposed the defect's forms and the hops between them, some of several atoms at once, from 4.5 Å into the NiSi2, where heights are negative, to 1.0 Å beyond the interface. The guest wasn't tried on the sites of the TiN or inside that, where it may lie lower. An optimiser of ours then relaxed on r²SCAN's forces the forms that might be lowest, and the forms and saddles of the lowest routes, aiming at 0.03 eV/Å, on 4 k-points and with a Gaussian smearing of 0.25 eV. Those runs had no spin. For some lesser hop it found only a path that stays under the route's top, and no saddle. Hops in which atoms pass from site to site in a ring round the cell, or that take an antisite about half its width from the rest of the defect, were left out. Each relaxed hop was traced from end to end, in steps that move no atom by more than about 1 Å, so a short one may have no points but its ends and its top. No frequencies were calculated. Each energy is a single point on 27 k-points, with a search for lower electronic states, extrapolated from a smearing of 0.15 eV. There the program solves a few k-points and interpolates to the rest, and the search's trials take a coarser mesh. The other methods are such single points on r²SCAN's deciding structures, on 27 k-points, scaled to their own volume of NiSi2: PBEsol (480 eV, lengths × 1.0007) and RPBE (480 eV, lengths × 1.0174). Lengths, charges and moments are r²SCAN's. A route is a chain of hops that carries N on without end, at least partly along the named direction, and its migration barrier is its highest point over that defect's lowest form. Each migration barrier counts from the lowest state in its own cell, so where the interface binds the mover it can have a higher one than the crystal and still carry more.", "known_errors": "In random cases without a gap, a second search, twice as hard and on another potential, changed the easiest direction's value by 0.03 eV on average (2% of the mean value), and by over 0.1 eV in 4 of 32, and the other direction's by 0.02 eV on average (1% of the mean value), and by over 0.1 eV in 3 of 32. In tests, mostly of metals' grain boundaries, a new search in a cell of about twice the area changed the easiest direction's value by 0.15 eV on average (8% of the mean value), and by over 0.1 eV in 7 of 12, and the other direction's by 0.13 eV on average (6% of the mean value), and by over 0.1 eV in 3 of 11. One ordered boundary or interface at 0 K isn't a real one, which is more disordered and has many routes. ", "lab_check": "This sort missed its lab check, of activation energies along wires' interfaces. Differences between liners or caps were off by 0.39 eV, or 128% of their measured size. Real liners and caps are often amorphous, and ours are crystals.", "clean_interface": {"method": "r²SCAN", "surface_cells_of_wire_and_partner": [7, 12], "angle_between_their_shortest_lattice_vectors_deg": 10.9, "wire_strain_percent": 0, "partner_principal_strains_percent": [-2.8, -2.8], "wire_thickness_A": 16.2, "partner_thickness_A": 8.8, "wire_atoms_in_a_full_layer": 21, "wire_atoms_added_at_the_interface": 3, "wires_outer_layers": [{"atoms": 24, "spacing_from_the_partners_first_layer_A": 2.59}], "pairs_across_the_interface": {"Ni-N": {"shortest_A": 3.07}, "Ni-Ti": {"shortest_A": 3.98}, "Si-N": {"shortest_A": 1.75, "within_2.18_A": {"pairs_per_nm2": 18.2, "mean_A": 1.8}}, "Si-Ti": {"shortest_A": 2.71, "within_3.25_A": {"pairs_per_nm2": 17.1, "mean_A": 2.85}}}, "a_layer_of_the_wire": "It has 3 planes, over which its values are means. The outermost plane is 1.34 Å from the partner's first layer.", "work_of_parting_one_layer_within_the_wire_J_m2": 2.46, "doubts": ["Some of these results are doubtful; see the notes after them."], "found_by": "learned potentials' searches over translations and the number of the wire's formula units, with the lowest forms relaxed in r²SCAN. The orientation and termination were chosen, and the interface was kept sharp.", "antisites": "The clean interface already has Si on a site of the crystal's Ni (1.7 Å from the plane) and Ni on a site of the crystal's Si (4.1 Å from the plane). Sites here are named by their atoms in the clean cell. So a guest or vacancy in such an atom's place is really on the other sublattice, and its binding includes that antisite's removal, while the other element in its place restores the crystal's order.", "notes_on_the_results": {"doubts": ["At this strain the bare N-terminated face is metastable. "]}}, "in_the_perfect_crystal": [{"defect": "N as an interstitial", "searched": {"PET-MAD": {"starts": 23, "forms": 2, "paths": 53}, "r²SCAN": {"forms": 2, "paths": 2, "further_tops_looked_at": 3}}, "forms": [{"form": "A", "N": {"neighbours_A": {"Si": [1.67, 1.67], "Ni": [1.84]}, "next_atom_beyond_those_A": 2.63, "Voronoi_volume_A3": 11.2, "Bader_charge_e": -2.07}, "over_the_lowest_form_eV": {"r²SCAN": 0.0}}], "main_hops": [{"hop": 1, "between_forms": ["A", "A"], "atoms_that_move_A": [["N", 2.27]], "N_at_the_top": {"neighbours_A": {"Si": [1.65, 1.65], "Ni": [2.09, 2.09]}, "next_atom_beyond_those_A": 2.89, "Voronoi_volume_A3": 10.9, "Bader_charge_e": -2.14}, "top_over_its_two_ends_eV": {"r²SCAN": [0.41, 0.41]}, "top_over_the_lowest_form_eV": {"r²SCAN": 0.41}}], "lowest_route_in_any_direction": {"hops_in_a_repeat": 2, "repeat_A": 3.8, "highest_hop": 1, "migration_barrier_eV": {"r²SCAN": 0.41, "PBEsol": 0.35, "RPBE": 0.33}}}], "at_the_interface": [{"defect": "N as an interstitial", "searched": {"PET-MAD": {"starts": 224, "forms": 134, "paths": 691}, "r²SCAN": {"forms": 33, "paths": 39, "further_tops_looked_at": 40}}, "forms": [{"form": "A", "N": {"height_A": -1.72, "neighbours_A": {"Si": [1.69, 1.7, 1.76]}, "next_atom_beyond_those_A": 2.81, "Voronoi_volume_A3": 11.4, "Bader_charge_e": -2.4}, "over_the_lowest_form_eV": {"r²SCAN": 0.0}}, {"form": "B", "N": {"height_A": -1.69, "neighbours_A": {"Si": [1.8, 1.8, 1.84], "Ni": [2.03]}, "next_atom_beyond_those_A": 2.83, "Voronoi_volume_A3": 10.4, "Bader_charge_e": -2.27}, "atoms_between_sites": ["N", "Ni"], "host_atoms_well_off_their_sites": 1, "over_the_lowest_form_eV": {"r²SCAN": 0.15}}, {"form": "C", "N": {"height_A": -1.59, "neighbours_A": {"Si": [1.71, 1.72, 1.79]}, "next_atom_beyond_those_A": 2.75, "Voronoi_volume_A3": 10.8}, "atoms_between_sites": ["N", "Si"], "host_atoms_well_off_their_sites": 1, "over_the_lowest_form_eV": {"r²SCAN": 0.42}}, {"form": "D", "N": {"height_A": -1.65, "neighbours_A": {"Si": [1.79, 1.8, 1.8], "Ni": [1.86]}, "next_atom_beyond_those_A": 2.71, "Voronoi_volume_A3": 9.8, "Bader_charge_e": -2.28}, "over_the_lowest_form_eV": {"r²SCAN": 1.03}}, {"form": "E", "N": {"height_A": -1.63, "neighbours_A": {"Si": [1.74, 1.86, 1.88], "Ni": [2.02, 2.09]}, "next_atom_beyond_those_A": 2.65, "Voronoi_volume_A3": 9.1, "Bader_charge_e": -2.19}, "over_the_lowest_form_eV": {"r²SCAN": 1.36}}, {"form": "F", "N": {"height_A": -0.95, "neighbours_A": {"Si": [1.75, 1.81], "Ni": [1.91], "Ti": [2.03]}, "next_atom_beyond_those_A": 2.39, "Voronoi_volume_A3": 10.2, "Bader_charge_e": -1.98}, "over_the_lowest_form_eV": {"r²SCAN": 1.37}}, {"form": "G", "N": {"height_A": -1.69, "neighbours_A": {"Si": [1.77, 1.78, 1.8], "Ni": [1.87]}, "next_atom_beyond_those_A": 2.7, "Voronoi_volume_A3": 9.6, "Bader_charge_e": -2.27}, "over_the_lowest_form_eV": {"r²SCAN": 1.6}}], "main_hops": [{"hop": 1, "between_forms": ["B", "G"], "atoms_that_move_A": [["N", 1.9], ["Ni", 0.97]], "N_at_the_top": {"height_A": -1.69, "neighbours_A": {"Si": [1.77, 1.78, 1.8], "Ni": [1.87]}, "next_atom_beyond_those_A": 2.7, "Voronoi_volume_A3": 9.6, "Bader_charge_e": -2.27}, "top": "Its higher end, as no barrier was found between the two.", "top_over_its_two_ends_eV": {"r²SCAN": [1.44, 0.0]}, "top_over_the_lowest_form_eV": {"r²SCAN": 1.6}}, {"hop": 2, "between_forms": ["E", "G"], "atoms_that_move_A": [["N", 0.8]], "N_at_the_top": {"height_A": -1.69, "neighbours_A": {"Si": [1.77, 1.78, 1.8], "Ni": [1.87]}, "next_atom_beyond_those_A": 2.7, "Voronoi_volume_A3": 9.6, "Bader_charge_e": -2.27}, "top": "Its higher end, as no barrier was found between the two.", "top_over_its_two_ends_eV": {"r²SCAN": [0.24, 0.0]}, "top_over_the_lowest_form_eV": {"r²SCAN": 1.6}}, {"hop": 3, "between_forms": ["D", "F"], "atoms_that_move_A": [["N", 0.85]], "N_at_the_top": {"height_A": -1.14, "neighbours_A": {"Si": [1.73, 1.75], "Ni": [1.86]}, "next_atom_beyond_those_A": 2.41, "Voronoi_volume_A3": 10.5, "Bader_charge_e": -1.99}, "top_over_its_two_ends_eV": {"r²SCAN": [0.6, 0.25]}, "top_over_the_lowest_form_eV": {"r²SCAN": 1.63}}, {"hop": 4, "between_forms": ["A", "C"], "atoms_that_move_A": [["N", 1.58]], "N_at_the_top": {"height_A": -1.48, "neighbours_A": {"Si": [1.72, 1.78, 1.94]}, "next_atom_beyond_those_A": 2.33, "Voronoi_volume_A3": 10.4, "Bader_charge_e": -2.33}, "top_over_its_two_ends_eV": {"r²SCAN": [1.68, 1.26]}, "top_over_the_lowest_form_eV": {"r²SCAN": 1.68}}], "lowest_route_along_[-101]": {"hops_in_a_repeat": 14, "repeat_A": {"[-101]": 1.9, "[1-21]": 9.89}, "highest_hop": 4, "migration_barrier_eV": {"r²SCAN": 1.68, "PBEsol": 1.54, "RPBE": 1.6}}, "lowest_route_along_[1-21]": {"hops_in_a_repeat": 14, "repeat_A": {"[-101]": 1.9, "[1-21]": 9.89}, "highest_hop": 4, "migration_barrier_eV": {"r²SCAN": 1.68, "PBEsol": 1.54, "RPBE": 1.6}}}], "result": {"in the perfect crystal": {"migration_barrier_eV": {"r²SCAN": 0.41, "PBEsol": 0.35, "RPBE": 0.33}}, "along [-101]": {"migration_barrier_eV": {"r²SCAN": 1.68, "PBEsol": 1.54, "RPBE": 1.6}}, "along [1-21]": {"migration_barrier_eV": {"r²SCAN": 1.68, "PBEsol": 1.54, "RPBE": 1.6}}, "segregation_energy_eV_negative_if_bound": {"r²SCAN": -1.91, "PBEsol": -1.92, "RPBE": -1.86}, "easiest_top_over_the_lowest_state_in_the_perfect_crystal_eV": {"r²SCAN": -0.23, "PBEsol": -0.38, "RPBE": -0.26}, "easiest_direction_less_the_perfect_crystal_eV": {"r²SCAN": 1.26, "PBEsol": 1.19, "RPBE": 1.28}, "agreement": "The methods agree on the sign. In r²SCAN, PBEsol and RPBE the migration barrier is higher along the interface. They span 0.09 eV, or 7% of the largest.", "with_the_segregation_energy_counted": {"about": "That difference plus the segregation energy is the change in the activation energy of the flux that this defect carries, while it's dilute and in equilibrium with the perfect crystal. A strongly bound one soon fills its sites, and then gains less. Another defect may carry more.", "easiest_direction_less_the_perfect_crystal_eV": {"r²SCAN": -0.64, "PBEsol": -0.73, "RPBE": -0.58}, "agreement": "The methods agree on the sign. In r²SCAN, PBEsol and RPBE that flux has a lower activation energy along the interface. They span 0.15 eV, or 21% of the largest."}, "log10_rates": {"about": "The common logarithm of (kT/h) exp(−E/kT), per second, with that migration barrier as E. The prefactor is assumed, and entropies and correlation are left out, so it may be off by a few powers of ten. It's for a defect that is already there.", "at_100_C": {"easiest direction": {"r²SCAN": -9.8, "PBEsol": -7.9, "RPBE": -8.7, "spread": 1.9}, "perfect crystal": {"r²SCAN": 7.4, "PBEsol": 8.2, "RPBE": 8.4, "spread": 1.0}}, "at_400_C": {"easiest direction": {"r²SCAN": 0.6, "PBEsol": 1.6, "RPBE": 1.2, "spread": 1.0}, "perfect crystal": {"r²SCAN": 10.1, "PBEsol": 10.5, "RPBE": 10.7, "spread": 0.6}}}}, "structures": {"of": "N as an interstitial, at the interface, relaxed in r²SCAN", "cell_A": [[9.52, 3.2978, 0.0], [-7.616, 6.5957, 0.0], [-0.0159, -0.3525, 24.9285]], "interface_at_z_A": 12.46, "symbols": "Si Si Si Si Si Si Si Ni Ni Ni Ni Ni Ni Ni Si Si Si Si Si Si Si Ti Ti Ti Ti Ti Ti Ti Ti Ti Ti Ti Ti N N N N N N N N N N N N Si Si Si Si Si Si Si Ni Ni Ni Ni Ni Ni Ni Si Si Si Si Si Si Si Si Si Si Si Si Si Si Ni Ni Ni Ni Ni Ni Ni Si Si Si Si Si Si Si Si Si Si Si Si Si Si Ni Ni Ni Ni Ni Ni Ni Si Si Si Si Si Si Si Si Si Si Si Si Si Si Ni Ni Ni Ni Ni Ni Ni Si Si Si Si Si Si Si N N N N N N N N N N N N Ti Ti Ti Ti Ti Ti Ti Ti Ti Ti Ti Ti N N N N N N N N N N N N Ti Ti Ti Ti Ti Ti Ti Ti Ti Ti Ti Ti N N N N N N N N N N N N Si Ni Si N", "lowest_form_A": [[1.0, 1.16, 21.71], [-1.19, 4.04, 21.7], [-3.01, 7.75, 22.14], [2.37, 4.49, 21.7], [0.58, 7.6, 22.14], [6.54, 4.21, 22.14], [-4.98, 4.33, 21.5], [8.43, 3.16, 22.92], [-3.13, 3.18, 22.68], [-4.91, 6.49, 22.68], [0.74, 3.22, 22.9], [-1.25, 6.49, 22.94], [4.56, 3.31, 22.92], [2.63, 6.59, 22.68], [-1.14, 2.09, 23.43], [-3.08, 5.34, 23.52], [2.66, 2.15, 23.44], [0.7, 5.42, 23.44], [6.45, 2.12, 23.49], [4.48, 5.47, 23.52], [2.72, 8.74, 23.53], [-2.5, 2.22, 19.36], [-6.32, 5.46, 19.35], [0.31, 1.66, 19.23], [-0.45, 4.38, 19.2], [-3.35, 4.91, 19.34], [3.21, 0.94, 19.36], [2.29, 3.66, 19.22], [-1.45, 7.04, 19.39], [5.09, 3.2, 19.42], [4.21, 5.91, 19.36], [1.45, 6.53, 19.36], [8.03, 2.76, 19.42], [-0.89, 2.81, 20.39], [-4.71, 5.87, 20.61], [1.9, 2.04, 20.4], [1.16, 4.83, 20.39], [-1.69, 5.34, 20.52], [4.81, 1.48, 20.46], [3.75, 4.26, 20.56], [0.18, 7.63, 20.46], [6.7, 3.86, 20.46], [-3.79, 3.32, 20.61], [3.06, 7.09, 20.62], [0.1, 0.09, 20.56], [-4.92, 6.84, 0.06], [0.76, 3.56, 0.18], [-1.17, 6.82, 0.21], [4.54, 3.62, 0.2], [2.67, 6.91, 0.06], [8.43, 3.57, 0.19], [-3.08, 3.56, 0.05], [2.71, 9.07, 0.96], [-1.18, 2.48, 0.89], [-3.08, 5.73, 0.96], [2.68, 2.42, 0.91], [0.79, 5.78, 0.89], [6.46, 2.48, 0.91], [4.55, 5.82, 0.96], [0.75, 1.38, 1.66], [-1.13, 4.67, 1.65], [-3.05, 7.94, 1.69], [2.67, 4.65, 1.64], [0.78, 7.97, 1.65], [6.46, 4.68, 1.68], [-4.96, 4.68, 1.75], [-3.07, 5.75, 3.27], [2.68, 2.45, 3.24], [0.77, 5.75, 3.21], [6.47, 2.47, 3.25], [4.58, 5.8, 3.26], [2.67, 9.06, 3.26], [-1.16, 2.47, 3.22], [-4.97, 4.68, 4.1], [0.74, 1.39, 3.97], [-1.13, 4.66, 3.96], [-3.04, 7.95, 4.03], [2.69, 4.65, 3.94], [0.76, 7.94, 3.95], [6.48, 4.68, 4.02], [-5.0, 6.9, 4.82], [0.77, 3.57, 4.74], [-1.13, 6.83, 4.78], [4.6, 3.57, 4.78], [2.65, 6.84, 4.78], [8.38, 3.55, 4.74], [-3.03, 3.58, 4.8], [-1.13, 4.59, 6.37], [-3.07, 7.96, 6.37], [2.71, 4.65, 6.28], [0.73, 7.87, 6.29], [6.58, 4.73, 6.43], [-5.0, 4.71, 6.41], [0.62, 1.42, 6.41], [-3.08, 3.66, 7.07], [-5.04, 6.94, 7.11], [0.84, 3.63, 6.99], [-1.16, 6.8, 7.08], [4.62, 3.58, 7.05], [2.63, 6.8, 7.08], [8.36, 3.39, 6.98], [-3.11, 5.82, 7.92], [2.69, 2.58, 7.91], [0.73, 5.74, 7.95], [6.45, 2.43, 7.86], [4.54, 5.76, 7.84], [2.6, 8.98, 7.87], [-1.38, 2.42, 11.39], [0.68, 3.57, 9.28], [-1.2, 6.91, 9.44], [4.56, 3.69, 9.46], [2.54, 6.73, 9.54], [8.26, 3.6, 9.3], [-2.85, 3.36, 9.29], [-5.43, 7.12, 9.41], [-1.12, 2.34, 8.09], [-3.35, 6.49, 10.08], [2.71, 2.65, 10.24], [0.54, 5.73, 10.22], [6.42, 2.46, 10.12], [4.66, 5.89, 10.09], [2.44, 8.92, 10.17], [-1.84, 5.43, 11.35], [4.6, 1.72, 11.36], [2.34, 3.77, 12.19], [0.48, 7.83, 11.24], [6.44, 4.16, 11.48], [-4.87, 4.84, 10.4], [0.59, 1.5, 12.31], [-4.78, 5.96, 13.28], [-0.79, 2.53, 13.07], [-1.81, 5.41, 13.08], [4.79, 1.62, 13.1], [1.94, 2.22, 13.16], [1.16, 4.78, 13.11], [0.19, 7.67, 13.02], [3.79, 4.44, 13.06], [3.1, 7.12, 13.08], [0.29, -0.04, 13.14], [6.68, 3.79, 13.19], [-3.83, 3.16, 13.27], [-4.93, 4.34, 14.51], [-1.25, 0.97, 14.38], [-2.18, 3.76, 14.27], [-3.11, 6.52, 14.21], [1.74, 0.51, 14.56], [0.68, 3.29, 14.41], [-0.17, 5.97, 14.13], [3.63, 2.65, 14.39], [2.6, 5.47, 14.44], [1.64, 8.17, 14.37], [6.45, 2.08, 14.24], [5.48, 4.82, 14.42], [-3.36, 4.88, 15.58], [0.37, 1.59, 15.6], [-0.57, 4.36, 15.52], [-1.48, 7.06, 15.5], [3.33, 1.02, 15.61], [2.31, 3.78, 15.59], [1.33, 6.56, 15.57], [5.17, 3.19, 15.6], [4.2, 5.96, 15.66], [-6.27, 5.44, 15.66], [8.0, 2.66, 15.58], [-2.47, 2.11, 15.58], [-3.74, 3.21, 16.85], [0.08, -0.07, 16.86], [-0.88, 2.66, 16.8], [-1.8, 5.43, 16.75], [-4.62, 5.97, 16.86], [2.0, 2.13, 16.83], [1.03, 4.91, 16.79], [4.84, 1.56, 16.85], [3.89, 4.34, 16.86], [2.94, 7.1, 16.88], [0.11, 7.64, 16.82], [6.72, 3.76, 16.86], [-2.14, 3.81, 18.04], [1.66, 0.47, 18.06], [0.71, 3.24, 17.99], [-0.2, 6.02, 18.06], [-3.05, 6.52, 18.1], [3.6, 2.62, 18.08], [2.63, 5.43, 18.06], [6.44, 2.12, 18.14], [5.46, 4.85, 18.11], [-4.99, 4.33, 18.11], [1.66, 8.2, 18.11], [-1.24, 1.04, 18.08], [4.33, 6.01, 12.26], [0.33, 1.59, 10.21], [-6.16, 5.42, 12.32], [-1.99, 3.86, 10.74]], "top_of_the_easiest_route_A": [[1.0, 1.16, 21.71], [-1.19, 4.04, 21.7], [-3.01, 7.75, 22.14], [2.37, 4.49, 21.7], [0.58, 7.6, 22.14], [6.54, 4.21, 22.14], [-4.98, 4.33, 21.5], [8.43, 3.16, 22.92], [-3.13, 3.18, 22.68], [-4.91, 6.49, 22.68], [0.74, 3.22, 22.9], [-1.25, 6.49, 22.94], [4.56, 3.31, 22.92], [2.63, 6.59, 22.68], [-1.14, 2.09, 23.43], [-3.08, 5.34, 23.52], [2.66, 2.15, 23.44], [0.7, 5.42, 23.44], [6.45, 2.12, 23.49], [4.48, 5.47, 23.52], [2.72, 8.74, 23.53], [-2.5, 2.22, 19.36], [-6.32, 5.46, 19.35], [0.31, 1.66, 19.23], [-0.45, 4.38, 19.2], [-3.35, 4.91, 19.34], [3.21, 0.94, 19.36], [2.29, 3.66, 19.22], [-1.45, 7.04, 19.39], [5.09, 3.2, 19.42], [4.21, 5.91, 19.36], [1.45, 6.53, 19.36], [8.03, 2.76, 19.42], [-0.89, 2.81, 20.39], [-4.71, 5.87, 20.61], [1.9, 2.04, 20.4], [1.16, 4.83, 20.39], [-1.69, 5.34, 20.52], [4.81, 1.48, 20.46], [3.75, 4.26, 20.56], [0.18, 7.63, 20.46], [6.7, 3.86, 20.46], [-3.79, 3.32, 20.61], [3.06, 7.09, 20.62], [0.1, 0.09, 20.56], [-4.92, 6.84, 0.06], [0.76, 3.56, 0.18], [-1.18, 6.82, 0.21], [4.54, 3.62, 0.2], [2.67, 6.91, 0.06], [8.43, 3.57, 0.19], [-3.08, 3.56, 0.05], [2.71, 9.07, 0.96], [-1.18, 2.48, 0.9], [-3.08, 5.72, 0.98], [2.68, 2.42, 0.91], [0.78, 5.79, 0.9], [6.47, 2.48, 0.91], [4.55, 5.82, 0.96], [0.75, 1.38, 1.66], [-1.14, 4.67, 1.67], [-3.05, 7.94, 1.69], [2.66, 4.66, 1.64], [0.78, 7.97, 1.66], [6.46, 4.68, 1.67], [-4.96, 4.67, 1.77], [-3.09, 5.74, 3.29], [2.67, 2.45, 3.24], [0.77, 5.76, 3.22], [6.47, 2.47, 3.25], [4.58, 5.8, 3.26], [2.67, 9.06, 3.27], [-1.16, 2.48, 3.22], [-4.99, 4.67, 4.13], [0.74, 1.39, 3.97], [-1.14, 4.67, 3.99], [-3.05, 7.94, 4.02], [2.69, 4.66, 3.94], [0.76, 7.94, 3.98], [6.48, 4.68, 4.0], [-5.01, 6.9, 4.82], [0.77, 3.58, 4.73], [-1.14, 6.84, 4.81], [4.6, 3.57, 4.76], [2.63, 6.83, 4.83], [8.38, 3.56, 4.76], [-3.04, 3.57, 4.81], [-1.14, 4.58, 6.4], [-3.06, 7.96, 6.36], [2.73, 4.66, 6.28], [0.74, 7.89, 6.32], [6.59, 4.73, 6.42], [-5.03, 4.69, 6.45], [0.63, 1.44, 6.41], [-3.11, 3.63, 7.08], [-5.04, 6.95, 7.11], [0.86, 3.65, 6.96], [-1.16, 6.83, 7.11], [4.65, 3.57, 7.02], [2.59, 6.79, 7.15], [8.36, 3.43, 7.01], [-3.11, 5.83, 7.85], [2.72, 2.56, 7.89], [0.66, 5.74, 8.02], [6.48, 2.45, 7.89], [4.54, 5.73, 7.86], [2.61, 9.01, 7.9], [-0.63, 3.15, 11.25], [0.7, 3.52, 9.2], [-1.27, 6.94, 9.51], [4.6, 3.6, 9.41], [2.38, 6.65, 9.65], [8.28, 3.7, 9.35], [-3.0, 3.49, 9.36], [-5.26, 7.1, 9.46], [-1.1, 2.4, 8.08], [-3.3, 6.12, 10.06], [2.71, 2.74, 10.19], [0.26, 5.47, 10.33], [6.49, 2.53, 10.15], [4.53, 5.77, 10.13], [2.42, 8.88, 10.18], [-1.98, 5.1, 11.44], [4.58, 1.61, 11.23], [2.36, 3.75, 12.21], [0.46, 7.73, 11.24], [6.36, 4.4, 11.4], [-4.99, 4.72, 10.41], [0.58, 1.44, 12.32], [-4.79, 5.95, 13.29], [-0.67, 2.61, 13.02], [-1.84, 5.35, 13.13], [4.78, 1.58, 13.02], [1.96, 2.19, 13.17], [1.18, 4.77, 13.14], [0.19, 7.64, 13.01], [3.78, 4.44, 13.09], [3.08, 7.12, 13.12], [0.27, -0.06, 13.15], [6.71, 3.92, 13.07], [-3.87, 3.19, 13.3], [-4.95, 4.34, 14.53], [-1.27, 1.0, 14.31], [-2.19, 3.74, 14.3], [-3.1, 6.53, 14.19], [1.74, 0.5, 14.56], [0.7, 3.28, 14.42], [-0.19, 5.97, 14.16], [3.64, 2.64, 14.36], [2.59, 5.46, 14.46], [1.61, 8.17, 14.37], [6.44, 2.1, 14.17], [5.48, 4.82, 14.41], [-3.36, 4.88, 15.59], [0.37, 1.58, 15.6], [-0.56, 4.35, 15.53], [-1.48, 7.07, 15.47], [3.33, 1.02, 15.61], [2.33, 3.77, 15.6], [1.32, 6.56, 15.57], [5.17, 3.18, 15.58], [4.2, 5.96, 15.67], [-6.28, 5.44, 15.67], [7.99, 2.68, 15.55], [-2.47, 2.11, 15.58], [-3.74, 3.2, 16.86], [0.07, -0.07, 16.85], [-0.88, 2.66, 16.8], [-1.81, 5.43, 16.76], [-4.63, 5.96, 16.87], [2.0, 2.13, 16.83], [1.03, 4.91, 16.8], [4.85, 1.56, 16.83], [3.9, 4.33, 16.86], [2.94, 7.11, 16.89], [0.1, 7.64, 16.81], [6.73, 3.76, 16.84], [-2.13, 3.81, 18.04], [1.66, 0.47, 18.06], [0.71, 3.24, 17.99], [-0.2, 6.03, 18.06], [-3.04, 6.52, 18.1], [3.61, 2.62, 18.08], [2.64, 5.42, 18.06], [6.44, 2.13, 18.13], [5.47, 4.85, 18.11], [-4.99, 4.33, 18.11], [1.65, 8.2, 18.11], [-1.25, 1.04, 18.08], [4.3, 6.02, 12.3], [0.46, 1.54, 10.2], [-6.17, 5.4, 12.34], [-2.33, 3.24, 10.99]]}, "run_times": ["search for forms and paths on the learned potential PET-MAD, 2 runs (193 atoms): 142 to 8,864 s each on 16 vCPUs (AMD EPYC 9755, Intel Xeon).", "r²SCAN relaxations of forms, paths and saddles in the DFT code, 35 runs (193 atoms): 9 to 192 s each on one H100.", "force constants on the learned potential PET-MAD, from which DFT's optimiser starts, 22 runs (193 atoms): 60 to 396 s each on 8 vCPUs (AMD EPYC, AMD EPYC 9755, Intel Xeon).", "search for forms and paths on the learned potential PET-MAD, 35 runs (97 to 193 atoms): 3 to 3,024 s each on 8 vCPUs (AMD EPYC, AMD EPYC 9755, Intel Xeon).", "r²SCAN single point, with a search for lower electronic states, in the DFT code, 9 runs (193 atoms): 49 to 63 s each on one H100.", "PBEsol stresses of the perfect crystal, for its lattice, in the DFT code (3 atoms): 6 s on 16 vCPUs (AMD EPYC).", "PBEsol single point, with a search for lower electronic states, in the DFT code, 3 runs (193 atoms): 29 to 34 s each on one H100.", "RPBE stresses of the perfect crystal, for its lattice, in the DFT code (3 atoms): 6 s on 16 vCPUs (AMD EPYC).", "RPBE single point, with a search for lower electronic states, in the DFT code, 3 runs (193 atoms): 29 to 33 s each on one H100.", "r²SCAN single point, with a search for lower electronic states, in the DFT code (192 atoms): 2,905 s on 16 vCPUs (Intel Xeon).", "PBEsol single point, with a search for lower electronic states, in the DFT code (192 atoms): 365 s on 16 vCPUs (AMD EPYC).", "RPBE single point, with a search for lower electronic states, in the DFT code (192 atoms): 1,283 s on 16 vCPUs (Intel Xeon).", "r²SCAN relaxations of forms, paths and saddles in the DFT code, 7 runs (97 atoms): 65 to 1,373 s each on 8 vCPUs (AMD EPYC, Intel Xeon).", "r²SCAN single point, with a search for lower electronic states, in the DFT code, 3 runs (96 to 97 atoms): 501 to 725 s each on 8 vCPUs (AMD EPYC, Intel Xeon).", "PBEsol single point, with a search for lower electronic states, in the DFT code, 3 runs (96 to 97 atoms): 236 to 284 s each on 8 vCPUs (AMD EPYC, Intel Xeon).", "RPBE single point, with a search for lower electronic states, in the DFT code, 3 runs (96 to 97 atoms): 290 to 394 s each on 8 vCPUs (AMD EPYC, AMD EPYC 9755, Intel Xeon)."]}